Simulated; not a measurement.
{"material": "Fm-3m ScS(100) on Fm-3m NaF(100)", "family": "metals on semiconductors and insulators", "design": {"substrate": "NaF", "film": "ScS", "fit": 1}, "method": "One abrupt interface between two stoichiometric slabs in vacuum, at 0 K, with the film strained to the substrate. Indices are on the axes of each space group's standard setting. Each crystal was relaxed beforehand in r²SCAN+rVV10 in VASP. The learned potential PET-MAD ranked its faces and endings, and with D3 chose the arrangement, and but for magnetic metals and some other magnets set the film's thinning and inner displacements and each slab's far face, which DFT holds as they are. r²SCAN+rVV10 in our DFT code (PAW, 480 eV, dipole correction) relaxed up to 6 Å on each side of the interface, and the same atoms of each slab alone, for up to three pairs of endings. The values are those of the pair with the highest work of separation less the cost of its two cuts, which is the potential's less what the bare slabs gain in DFT. Band edges are those of the unstrained bulk crystals in HSE06, plus any spin–orbit shift from r²SCAN in VASP, lined up by the atoms' potentials in each slab's middle, and followed to the interface along any field there.", "check_against_measurements": {"summary": "The barriers were compared with published measurements on 249 pairs, whatever face was measured and with a pair's two barriers related by its measured gap, and were 0.45 eV off for electrons and 0.53 for holes (root mean square), with the largest misses on wide gaps. Their differences between two substrates under one metal beat predicting none, though for electrons only narrowly without the gaps of over 5 eV, but those between two metals on one substrate didn't: they were 0.44 eV off against 0.38, though 70% of those measured at 0.2 eV or more had the right sign. The works were compared with those of 62 pairs, mostly from liquid drops on ceramics or glass and then raised by 28% (the median by which the solid metals' calculated surface energies exceed their liquids' measured surface tensions), and were 0.76 J/m² too high on average, most of all on nitrides, SiC and diamond, and their differences were worse than predicting none (1.04 against 0.54 J/m²). The dipole is unchecked. Where two metals' barriers were calculated to differ by 0.65 eV or more, the measured difference was typically a third of that, so a ranking of metals is the calculation's, and may not hold in real contacts. The 25 electron barriers that were calculated at 0.6 eV or less, with 1.5 eV or more for holes, were 0.5 eV too low on average. About a fifth of the library was added after this comparison: most of its magnets, ordered alloys and semimetals, every crystal of over 24 atoms, and those with Pr, Nd or a noble gas. Eleven electron barriers with those metals, seven of them Cr's, were then 0.77 eV off, or 0.43 without Cr on BN, which was 2.2 eV too low. Three more were stopped unfinished.", "properties": {"electron barrier": {"bar": "missed, with an error in a change of substrate of 0.63 eV, against a bar of 0.40 and 1.31 for predicting no change", "least_change_taken_as_resolved": "0.65 eV"}, "hole barrier": {"bar": "missed, with an error in a change of substrate of 0.80 eV, against a bar of 0.40 and 1.71 for predicting no change", "least_change_taken_as_resolved": "0.8 eV"}}, "failed": {"a barrier's change between two metals on one substrate": "an error of 0.44 eV, against a bar of 0.40 and 0.38 for predicting no change", "work of separation": "an error in a change of 1.04 J/m², against a bar of 0.45 and 0.54 for predicting no change"}}, "warnings": ["Nothing tests how far the two crystals would react in time, or whether this interface could be grown. Other faces, endings or oxygen contents can give very different values."], "caution": "Some of these results are doubtful; see the notes after them.", "substrate": {"formula": "NaF", "space_group": "Fm-3m", "lattice_lengths_A": [4.546, 4.546, 4.546], "face": "(100)", "cells_in_the_ending": 1, "outer_planes_before_relaxing": "NaF, NaF at 2.3 Å", "on_the_relaxed_bare_face": "each element's outermost atom lies at a depth of 0.0 Å for F and 0.0 Å for Na", "hse06_gap_eV": 8.84, "r2scan_rvv10_gap_without_spin_orbit_coupling_eV": 7.39, "spin_orbit_coupling_included": false, "bare_ionisation_energy_eV": 8.34, "bare_electron_affinity_eV": -0.49}, "film": {"formula": "ScS", "space_group": "Fm-3m", "lattice_lengths_A": [5.205, 5.205, 5.205], "face": "(100)", "cells_in_the_ending": 1, "outer_planes_before_relaxing": "ScS, ScS at 2.6 Å", "on_the_relaxed_bare_face": "each element's outermost atom lies at a depth of 0.0 Å for S and 0.4 Å for Sc", "note": "The lattice lengths are the unstrained crystal's, and the bare levels the strained film's.", "bare_work_function_eV": 2.89}, "fit": "4 cells of ScS(100) on 5 of NaF(100), with [01-1] along [01-3], in 51.7 Å² and 120 atoms; the film is strained by −2.4% and −2.4% in the plane and +0.8% along its normal", "values": {"electron_barrier_eV": 2.71, "hole_barrier_eV": 6.12, "work_of_separation_J_per_m2": 0.27, "shortest_distance_across_A": 2.98, "interface_dipole_eV": 0.67}, "standard_errors": {}, "definitions": {"electron_barrier_eV": "The substrate's conduction edge less the Fermi level.", "hole_barrier_eV": "The Fermi level less the substrate's valence edge.", "work_of_separation_J_per_m2": "The energy to part the interface into two relaxed slabs, with the film still strained.", "shortest_distance_across_A": "The shortest distance between an atom of the substrate and one of the film.", "interface_dipole_eV": "How far joining raises the film's levels against the substrate's, from where a common vacuum level puts them."}, "search": ["the learned potential PET-MAD, with D3's dispersion, relaxed 32 placings, and has a work of separation of 0.59 J/m² for this one", "NaF ends, before relaxing and in one cell of its face, in NaF, NaF at 2.3 Å", "ScS ends, before relaxing and in one cell of its face, in ScS, ScS at 2.6 Å"], "other_endings": [], "bonding": "shortest distance across 2.98 Å (S–Na, the film's atom first); contacts within 1.17 times their covalent radii and 0.7 Å of both atoms' shortest: S–Na 3.9 per nm² at 2.98–3.00 Å, Sc–Na 9.7 per nm² at 3.48–3.68 Å", "structure": {"cell_A": [[3.214, 6.429, 0.0], [-6.429, 3.214, 0.0], [0.0, 0.0, 43.2]], "symbols": "Na F Na F Na F Na F Na F Na F Na F Na F Na F Na F Na F Na F Na F Na F Na F Na F Na F Na F Na F Na F Na F Na F Na F Na F Na F Na F Na F Na F Na F Na F Na F Na F Na F Na F Na F Na F Na F Na F Na F Na F Sc S Sc S Sc S Sc S Sc S Sc S Sc S Sc S Sc S Sc S Sc S Sc S Sc S Sc S Sc S Sc S Sc S Sc S Sc S Sc S", "substrate_atoms": 80, "positions_from_the_learned_potential_A": [[-1.61, 4.82, 6.79], [-3.21, 3.21, 6.75], [0.01, 6.43, 9.06], [-1.6, 4.83, 9.07], [-1.61, 4.82, 11.36], [-3.21, 6.43, 11.36], [-3.21, 3.21, 13.63], [-1.61, 4.82, 13.63], [-1.61, 4.82, 15.9], [-0.0, 3.21, 15.9], [-3.22, 3.22, 18.15], [-1.62, 4.83, 18.21], [-1.64, 4.82, 20.39], [-3.22, 3.22, 20.58], [-3.23, 3.21, 22.83], [-1.93, 4.82, 23.63], [-1.61, 8.03, 6.79], [-3.21, 6.43, 6.75], [-3.21, 3.22, 9.06], [-1.6, 8.04, 9.07], [-1.61, 8.04, 11.36], [-3.21, 9.64, 11.36], [-3.21, 6.43, 13.63], [-1.61, 8.04, 13.63], [-1.61, 8.04, 15.9], [-0.0, 6.43, 15.9], [-3.22, 6.44, 18.15], [-1.6, 8.03, 18.21], [-1.58, 8.04, 20.38], [-3.14, 6.45, 20.65], [-3.3, 6.46, 22.92], [-1.25, 7.99, 23.64], [-4.82, 4.82, 6.79], [-3.21, 9.64, 6.75], [-3.21, 6.43, 9.06], [-4.81, 4.83, 9.07], [-4.82, 4.82, 11.36], [-0.0, 3.21, 11.36], [0.0, 0.0, 13.63], [-4.82, 4.82, 13.63], [-4.82, 4.82, 15.9], [-3.21, 3.21, 15.9], [-6.43, 3.22, 18.16], [-4.81, 4.83, 18.25], [-4.83, 4.86, 20.47], [-3.17, 9.6, 20.54], [0.01, 0.06, 22.79], [-4.85, 4.83, 22.7], [1.61, 4.82, 6.79], [0.0, 3.21, 6.75], [-6.42, 3.22, 9.06], [1.61, 4.83, 9.07], [1.61, 4.82, 11.36], [-0.0, 6.43, 11.36], [0.0, 3.21, 13.63], [1.61, 4.82, 13.63], [1.61, 4.82, 15.9], [-3.21, 6.43, 15.9], [-0.01, 3.21, 18.16], [1.61, 4.82, 18.26], [1.61, 4.82, 20.5], [-0.04, 3.26, 20.55], [-0.03, 3.19, 22.8], [1.62, 4.82, 22.78], [-1.61, 1.6, 6.79], [0.0, 6.43, 6.75], [0.01, 3.22, 9.06], [-1.6, 1.61, 9.07], [-1.61, 1.61, 11.36], [-3.21, 3.21, 11.36], [0.0, 6.43, 13.63], [-1.61, 1.61, 13.63], [-1.61, 1.61, 15.9], [3.21, 6.43, 15.9], [0.01, 6.42, 18.15], [-1.61, 1.6, 18.24], [-1.6, 1.58, 20.47], [-0.06, 6.41, 20.64], [0.1, 6.39, 22.91], [-1.6, 1.61, 22.68], [-0.79, 8.0, 36.1], [-1.59, 2.37, 36.45], [-1.59, 2.37, 33.74], [-0.78, 8.0, 33.63], [-0.78, 8.01, 31.08], [-1.59, 2.38, 31.08], [-1.57, 2.36, 28.42], [-0.79, 8.0, 28.42], [-0.85, 8.01, 25.8], [-1.58, 2.35, 25.73], [-2.39, 4.79, 36.1], [0.02, 5.59, 36.45], [0.02, 5.59, 33.74], [-2.39, 4.79, 33.63], [-2.39, 4.79, 31.08], [0.02, 5.59, 31.08], [0.05, 5.58, 28.44], [-2.39, 4.79, 28.42], [-2.33, 4.78, 25.8], [0.08, 5.6, 25.77], [2.43, 6.39, 36.1], [-4.8, 3.98, 36.45], [-4.8, 3.98, 33.74], [2.43, 6.39, 33.63], [2.43, 6.4, 31.08], [-4.8, 3.99, 31.08], [-4.82, 3.99, 28.42], [2.43, 6.39, 28.57], [2.45, 6.4, 26.16], [-4.81, 4.01, 25.74], [0.82, 3.18, 36.1], [-3.2, 7.2, 36.45], [-3.19, 7.2, 33.74], [0.82, 3.18, 33.63], [0.82, 3.18, 31.08], [-3.19, 7.2, 31.08], [-3.22, 7.21, 28.44], [0.82, 3.18, 28.57], [0.8, 3.17, 26.16], [-3.25, 7.18, 25.77]], "relaxed_positions_A": [[-1.61, 4.82, 6.79], [-3.21, 3.21, 6.75], [0.01, 6.43, 9.06], [-1.6, 4.83, 9.07], [-1.61, 4.82, 11.36], [-3.21, 6.43, 11.36], [-3.21, 3.21, 13.63], [-1.61, 4.82, 13.63], [-1.61, 4.82, 15.9], [0.0, 3.21, 15.9], [-3.21, 3.21, 18.2], [-1.62, 4.82, 18.21], [-1.63, 4.82, 20.52], [-3.21, 3.21, 20.5], [-3.22, 3.21, 22.8], [-1.67, 4.82, 22.96], [-1.61, 8.03, 6.79], [-3.21, 6.43, 6.75], [-3.21, 3.22, 9.06], [-1.6, 8.04, 9.07], [-1.61, 8.04, 11.36], [-3.21, 9.64, 11.36], [-3.21, 6.43, 13.63], [-1.61, 8.04, 13.63], [-1.61, 8.04, 15.9], [0.0, 6.43, 15.9], [-3.21, 6.44, 18.2], [-1.6, 8.04, 18.21], [-1.58, 8.03, 20.52], [-3.19, 6.44, 20.5], [-3.23, 6.47, 22.83], [-1.54, 8.03, 22.95], [-4.82, 4.82, 6.79], [-3.21, 9.64, 6.75], [-3.21, 6.43, 9.06], [-4.81, 4.83, 9.07], [-4.82, 4.82, 11.36], [0.0, 3.21, 11.36], [0.0, 0.0, 13.63], [-4.82, 4.82, 13.63], [-4.82, 4.82, 15.9], [-3.21, 3.21, 15.9], [-6.42, 3.21, 18.19], [-4.82, 4.83, 18.19], [-4.82, 4.84, 20.46], [-3.19, 9.63, 20.46], [0.06, 0.01, 22.72], [-4.83, 4.87, 22.68], [1.61, 4.82, 6.79], [0.0, 3.21, 6.75], [-6.42, 3.22, 9.06], [1.61, 4.83, 9.07], [1.61, 4.82, 11.36], [0.0, 6.43, 11.36], [0.0, 3.21, 13.63], [1.61, 4.82, 13.63], [1.61, 4.82, 15.9], [-3.21, 6.43, 15.9], [-0.01, 3.22, 18.19], [1.61, 4.82, 18.19], [1.61, 4.82, 20.48], [-0.03, 3.23, 20.47], [-0.06, 3.21, 22.72], [1.61, 4.82, 22.74], [-1.61, 1.6, 6.79], [0.0, 6.43, 6.75], [0.01, 3.22, 9.06], [-1.6, 1.61, 9.07], [-1.61, 1.61, 11.36], [-3.21, 3.21, 11.36], [0.0, 6.43, 13.63], [-1.61, 1.61, 13.63], [-1.61, 1.61, 15.9], [3.21, 6.43, 15.9], [-0.01, 6.42, 18.2], [-1.61, 1.6, 18.19], [-1.61, 1.58, 20.45], [-0.02, 6.41, 20.5], [0.02, 6.38, 22.83], [-1.6, 1.55, 22.67], [-0.79, 8.01, 36.07], [-1.6, 2.38, 36.42], [-1.59, 2.38, 33.71], [-0.79, 8.01, 33.6], [-0.79, 8.01, 31.05], [-1.59, 2.39, 31.05], [-1.59, 2.39, 28.39], [-0.79, 8.01, 28.47], [-0.82, 8.02, 26.0], [-1.59, 2.38, 25.7], [-2.4, 4.79, 36.07], [0.01, 5.6, 36.42], [0.01, 5.6, 33.71], [-2.4, 4.79, 33.6], [-2.4, 4.8, 31.05], [0.01, 5.6, 31.05], [0.02, 5.6, 28.41], [-2.4, 4.8, 28.47], [-2.37, 4.8, 26.0], [0.03, 5.61, 25.72], [2.42, 6.4, 36.07], [-4.81, 3.99, 36.42], [-4.81, 3.99, 33.71], [2.42, 6.4, 33.6], [2.42, 6.4, 31.05], [-4.81, 3.99, 31.05], [-4.81, 3.99, 28.39], [2.43, 6.41, 28.52], [2.43, 6.41, 26.1], [-4.81, 4.0, 25.7], [0.81, 3.18, 36.07], [-3.2, 7.2, 36.42], [-3.2, 7.2, 33.71], [0.82, 3.18, 33.6], [0.82, 3.19, 31.05], [-3.2, 7.21, 31.05], [-3.2, 7.21, 28.41], [0.82, 3.19, 28.52], [0.82, 3.18, 26.1], [-3.22, 7.2, 25.72]], "largest_force_eV_per_A": 0.06}, "notes_on_the_results": {"known_limit": "Against measurements of liquid metals on crystals with a gap, this method's works of separation did worse than predicting no change. They are those of ideal, clean faces, and can be many times the measured ones, above all on diamond, SiC and nitrides. Our DFT code often warns that a k-mesh, which is shifted off Γ, lacks the crystal's symmetry. For 107 bulk crystals with that warning, the HSE06 gaps were within 0.1 eV of VASP's. Its effect on the slabs is untested. "}, "run_times": ["structure search with the learned potential PET-MAD and D3 (120 atoms): 103 s on 16 vCPUs (AMD EPYC).", "r²SCAN+rVV10 potentials and edges of a bulk crystal in our DFT code (2 atoms): 4 s on 16 vCPUs (AMD EPYC).", "HSE06 band edges of a bulk crystal in our DFT code (2 atoms): 6 s on 16 vCPUs (AMD EPYC).", "r²SCAN+rVV10 relaxation of a slab in our DFT code (120 atoms): 2,481 s on 16 vCPUs (Intel Xeon).", "r²SCAN+rVV10 single point of a slab in our DFT code, 3 runs (40 to 120 atoms): 16 to 332 s each on 16 vCPUs (AMD EPYC).", "r²SCAN+rVV10 relaxation of a slab in our DFT code, 2 runs (40 to 80 atoms): 19 to 34 s each on 16 vCPUs (AMD EPYC)."]}